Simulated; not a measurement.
{"series": "Pairs of Fe on a site of Ga with a defect on a site of O in β-Ga2O3, at the charge 0", "what_changes": "the partner", "about": "These values are gathered from the members' own records, and the series may have further members that aren't given here. A pair of members is compared in the methods that have both. The methods disagree on it if two put it in opposite orders, each by more than any stated margin, and it's otherwise too close to tell if one is within that margin. Signs are counted likewise. A percentage is null where the mean size is within the margin. Agreement between methods doesn't show that they're right.", "quantities": [{"quantity": "the relaxation volume, in Å³", "methods_and_checks": ["Plane-wave PAW DFT, from supercells' stresses, with each method on its own lattice. Against measurements, and as a share of their mean size, HSE06 missed the volumes of 12 dopants in Si, Ge, GaAs and diamond by 20% on average, the pressure shifts of 16 levels in Si, Ge, GaAs and InP by 19%, and the traceless dipoles of 6 defects in Si and diamond by 26%, with every clear sign right. Most of those levels' shifts are largely the band's own. No other host was checked, and so no oxide or nitride."], "members": [{"member": "C on a site of O", "note": "In the search this pair lay above its separated parts at every Fermi level, so it isn't bound, and would last only while they can't move.", "HSE06": 6.9, "DD-r²SCAN": 7.1, "r²SCAN": 6.9}, {"member": "Cl on a site of O", "HSE06": 13.7, "DD-r²SCAN": 13.7, "r²SCAN": 13.5}, {"member": "F on a site of O", "HSE06": 5.6, "DD-r²SCAN": 5.5, "r²SCAN": 5.1}, {"member": "S on a site of O", "HSE06": 12.5, "DD-r²SCAN": 12.7, "r²SCAN": 12.8}], "agreement": {"margin": 0.7, "all methods": {"on_each_member's_sign": {"agree": 4, "disagree": 0}, "on_each_pair's_order": {"agree": 5, "disagree": 0, "too_close_to_tell": 1}}, "DD-r²SCAN against HSE06": {"on_each_member's_sign": {"agree": 4, "disagree": 0}, "on_each_pair's_order": {"agree": 6, "disagree": 0}, "mean_difference": 0.075, "mean_absolute_difference_as_percent_of_the_mean_size": 1.3, "mean_absolute_difference_in_changes_between_members_as_percent_of_their_mean_size": 3.7}, "r²SCAN against HSE06": {"on_each_member's_sign": {"agree": 4, "disagree": 0}, "on_each_pair's_order": {"agree": 5, "disagree": 0, "too_close_to_tell": 1}, "mean_difference": -0.1, "mean_absolute_difference_as_percent_of_the_mean_size": 2.6, "mean_absolute_difference_in_changes_between_members_as_percent_of_their_mean_size": 8.7}}}]}